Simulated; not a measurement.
{"series": "Wet etching by water, helped by H₂PO₄⁻, with 3 further water molecules: Si–NHSiH₃, with OH or F on the centre", "what_changes": "the number of F groups on the centre", "about": "These values are gathered from the members' own records, and the series may have further members that aren't given here. A pair of members is compared in the methods that have both. The methods disagree on it if two put it in opposite orders, each by more than any stated margin, and it's otherwise too close to tell if one is within that margin. Signs are counted likewise. A percentage is null where the mean size is within the margin. Agreement between methods doesn't show that they're right.", "quantities": [{"quantity": "the free-energy barrier at 25 °C, in kJ/mol, as the largest rise from the separate reactants, their complex or an intermediate", "methods_and_checks": ["Each cluster is a free molecule, whose name gives the bond that breaks after a dash, or as atoms 1 and 2 of its SMILES, and one step's rate isn't a film's etch rate. The functionals' values are def2-TZVPD single points by PySCF 2.15.1, in SMD water unless another continuum is named, on B3LYP-D4's structures, which a learned potential proposed, and with B3LYP-D4's vibrations. Any CCSD(T) is Psi4 1.11's DLPNO, with MP2's correction to the basis limit and ωB97M-V's solvation. The separate reactants are the cluster alone, and the etchant with its waters, each at 1 mol/L but for water, which is pure. Every method's barrier is along the path whose top is the lowest found by ωB97M-V, though it may start from a minimum beside that path, and every method's highest free energy is on that same path, which needn't be the lowest by the other methods. These calculations missed their check against measurements. ωB97M-V's barriers are 13 kJ/mol (17%) off on average for molecules in water, and order 49 of 53 clearly different pairs rightly, but its differences are about as far off as the measured ones are large. Against films' etch rates it's 27 kJ/mol (30%) off for Si, Ge and their compounds, and 44 (54%) too low for metals' oxides. It orders only 24 of 35 clear pairs of films rightly, and wrongly makes nitride faster than silica in dilute HF, and Ge slower than Si in H₂O₂.", "Water's own path also runs in such a bath, so a barrier above water's doesn't mean that this etchant slows the step."], "members": [{"member": "Si(OH)₃–NHSiH₃", "note": "Associative.", "ωB97M-V": 55.3, "PBE0-D3(BJ)": 53.1, "r²SCAN-D4": 47.5, "LC-ωPBE-D3(BJ)": 53.7, "ωB97M-V in C-PCM": 55.5}, {"member": "SiF₃–NHSiH₃", "note": "Associative.", "PBE0-D3(BJ)": 43.5, "r²SCAN-D4": 44.6, "LC-ωPBE-D3(BJ)": 51.1, "ωB97M-V in C-PCM": 47.2}]}, {"quantity": "the path's highest free energy above the separate reactants at 25 °C, in kJ/mol", "methods_and_checks": ["Each cluster is a free molecule, whose name gives the bond that breaks after a dash, or as atoms 1 and 2 of its SMILES, and one step's rate isn't a film's etch rate. The functionals' values are def2-TZVPD single points by PySCF 2.15.1, in SMD water unless another continuum is named, on B3LYP-D4's structures, which a learned potential proposed, and with B3LYP-D4's vibrations. Any CCSD(T) is Psi4 1.11's DLPNO, with MP2's correction to the basis limit and ωB97M-V's solvation. The separate reactants are the cluster alone, and the etchant with its waters, each at 1 mol/L but for water, which is pure. Every method's barrier is along the path whose top is the lowest found by ωB97M-V, though it may start from a minimum beside that path, and every method's highest free energy is on that same path, which needn't be the lowest by the other methods. These calculations missed their check against measurements. ωB97M-V's barriers are 13 kJ/mol (17%) off on average for molecules in water, and order 49 of 53 clearly different pairs rightly, but its differences are about as far off as the measured ones are large. Against films' etch rates it's 27 kJ/mol (30%) off for Si, Ge and their compounds, and 44 (54%) too low for metals' oxides. It orders only 24 of 35 clear pairs of films rightly, and wrongly makes nitride faster than silica in dilute HF, and Ge slower than Si in H₂O₂.", "Water's own path also runs in such a bath, so a barrier above water's doesn't mean that this etchant slows the step."], "members": [{"member": "Si(OH)₃–NHSiH₃", "ωB97M-V": 55.3, "PBE0-D3(BJ)": 53.1, "r²SCAN-D4": 47.5, "LC-ωPBE-D3(BJ)": 53.7, "ωB97M-V in C-PCM": 55.5}, {"member": "SiF₃–NHSiH₃", "ωB97M-V": 24.4, "PBE0-D3(BJ)": 21.5, "r²SCAN-D4": 14.2, "LC-ωPBE-D3(BJ)": 18.5, "ωB97M-V in C-PCM": 26.4}], "agreement": {"margin": 4.0, "all methods": {"on_each_member's_sign": {"agree": 2, "disagree": 0}, "on_each_pair's_order": {"agree": 1, "disagree": 0}}, "PBE0-D3(BJ) against ωB97M-V": {"on_each_member's_sign": {"agree": 2, "disagree": 0}, "on_each_pair's_order": {"agree": 1, "disagree": 0}, "mean_difference": -2.55, "mean_absolute_difference_as_percent_of_the_mean_size": 6.4, "mean_absolute_difference_in_changes_between_members_as_percent_of_their_mean_size": 2.3}, "r²SCAN-D4 against ωB97M-V": {"on_each_member's_sign": {"agree": 2, "disagree": 0}, "on_each_pair's_order": {"agree": 1, "disagree": 0}, "mean_difference": -9.0, "mean_absolute_difference_as_percent_of_the_mean_size": 22.6, "mean_absolute_difference_in_changes_between_members_as_percent_of_their_mean_size": 7.8}, "LC-ωPBE-D3(BJ) against ωB97M-V": {"on_each_member's_sign": {"agree": 2, "disagree": 0}, "on_each_pair's_order": {"agree": 1, "disagree": 0}, "mean_difference": -3.75, "mean_absolute_difference_as_percent_of_the_mean_size": 9.4, "mean_absolute_difference_in_changes_between_members_as_percent_of_their_mean_size": 13.9}, "ωB97M-V in C-PCM against ωB97M-V": {"on_each_member's_sign": {"agree": 2, "disagree": 0}, "on_each_pair's_order": {"agree": 1, "disagree": 0}, "mean_difference": 1.1, "mean_absolute_difference_as_percent_of_the_mean_size": 2.8, "mean_absolute_difference_in_changes_between_members_as_percent_of_their_mean_size": 5.8}}}]}